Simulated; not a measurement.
{"series": "Defects on a site of Hf in polar Hf0.5Zr0.5O2 with its cations ordered, at the charge +1", "what_changes": "the guest", "about": "These values are gathered from the members' own records, and the series may have further members that aren't given here. A pair of members is compared in the methods that have both. The methods disagree on it if two put it in opposite orders, each by more than any stated margin, and it's otherwise too close to tell if one is within that margin. Signs are counted likewise. A percentage is null where the mean size is within the margin. Agreement between methods doesn't show that they're right.", "quantities": [{"quantity": "the relaxation volume with the Fermi level tied to the conduction band's edge, in Å³", "methods_and_checks": ["Plane-wave PAW DFT, from supercells' stresses, with each method on its own lattice. Against measurements, and as a share of their mean size, HSE06 missed the volumes of 12 dopants in Si, Ge, GaAs and diamond by 20% on average, the pressure shifts of 16 levels in Si, Ge, GaAs and InP by 19%, and the traceless dipoles of 6 defects in Si and diamond by 26%, with every clear sign right. Most of those levels' shifts are largely the band's own. No other host was checked, and so no oxide or nitride."], "members": [{"member": "Au on a site of Hf", "HSE06": 5.0, "DD-r²SCAN": 4.8, "r²SCAN": 5.1}, {"member": "Ge on a site of Hf", "HSE06": 2.0, "DD-r²SCAN": 1.9, "r²SCAN": 1.8}, {"member": "Pt on a site of Hf", "HSE06": 4.6, "DD-r²SCAN": 4.7, "r²SCAN": 4.5}, {"member": "Rh on a site of Hf", "HSE06": 2.9, "DD-r²SCAN": 2.7, "r²SCAN": 2.7}, {"member": "Sb on a site of Hf", "HSE06": 3.4, "DD-r²SCAN": 3.0, "r²SCAN": 3.2}, {"member": "Si on a site of Hf", "HSE06": 7.9, "DD-r²SCAN": 7.7, "r²SCAN": 8.4}, {"member": "Ta on a site of Hf", "HSE06": -1.6, "DD-r²SCAN": -1.4, "r²SCAN": -1.2}, {"member": "W on a site of Hf", "HSE06": -2.8, "DD-r²SCAN": -2.3, "r²SCAN": -2.1}], "agreement": {"margin": 0.7, "all methods": {"on_each_member's_sign": {"agree": 8, "disagree": 0}, "on_each_pair's_order": {"agree": 26, "disagree": 0, "too_close_to_tell": 2}}, "DD-r²SCAN against HSE06": {"on_each_member's_sign": {"agree": 8, "disagree": 0}, "on_each_pair's_order": {"agree": 26, "disagree": 0, "too_close_to_tell": 2}, "mean_difference": -0.0375, "mean_absolute_difference_as_percent_of_the_mean_size": 6.3, "mean_absolute_difference_in_changes_between_members_as_percent_of_their_mean_size": 8.0}, "r²SCAN against HSE06": {"on_each_member's_sign": {"agree": 8, "disagree": 0}, "on_each_pair's_order": {"agree": 26, "disagree": 0, "too_close_to_tell": 2}, "mean_difference": 0.125, "mean_absolute_difference_as_percent_of_the_mean_size": 7.9, "mean_absolute_difference_in_changes_between_members_as_percent_of_their_mean_size": 10.2}}}]}